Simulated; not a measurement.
{"subject": "Diffusion of Rh's own atoms along the Σ3 (111)[1-10] symmetric tilt boundary of Rh (fcc)", "series": ["Solutes and the host's own atoms diffusing along the Σ3 (111)[1-10] symmetric tilt boundary of Rh (fcc), in which the moving element changes", "Diffusion of the host's own atoms along grain boundaries of Rh (fcc), in which the boundary changes", "Diffusion of the host's own atoms along the Σ3 (111)[1-10] symmetric tilt boundary of metals, in which the host changes"], "method": "Plane-wave PAW r²SCAN, at a cutoff of 450 eV, with no spin–orbit coupling, zero-point energy, tunnelling or entropy. The periodic cell has 144 sites and one defect, 9.3 Å from its images. Its size is fixed, as are the atoms at its second boundary, 13.2 Å away. The perfect crystal's cell has 108 sites, and meshes that are about as dense. A learned potential proposed the defect's forms and the hops between them, some of several atoms at once, within about 4.5 Å of the boundary. An optimiser of ours then relaxed on r²SCAN's forces the forms that might be lowest, and the forms and saddles of the lowest routes, aiming at 0.03 eV/Å, on 6 k-points and with a Gaussian smearing of 0.25 eV. Those runs had no spin. Each relaxed hop was traced from end to end, in steps that move no atom by more than about 1 Å, so a short one may have no points but its ends and its top. No frequencies were calculated. Each energy is a single point on 30 k-points, with a search for lower electronic states, extrapolated from a smearing of 0.15 eV. There the program solves a few k-points and interpolates to the rest, and the search's trials take a coarser mesh. The other methods are such single points on r²SCAN's deciding structures, on 30 k-points, scaled to their own volume of Rh: PBEsol (360 eV, lengths × 0.9943) and RPBE (360 eV, lengths × 1.0142). Lengths, charges and moments are r²SCAN's. A route is a chain of hops that carries the defect on without end, at least partly along the named direction, and its migration barrier is its highest point over that defect's lowest form. An activation energy adds the cost of forming that defect, with the host's atoms taken from or given to the perfect crystal.", "known_errors": "In random cases without a gap, a second search, twice as hard and on another potential, changed the easiest direction's value by 0.03 eV on average (2% of the mean value), and by over 0.1 eV in 4 of 32, and the other direction's by 0.02 eV on average (1% of the mean value), and by over 0.1 eV in 3 of 32. In tests, mostly of metals' grain boundaries, a new search in a cell of about twice the area changed the easiest direction's value by 0.15 eV on average (8% of the mean value), and by over 0.1 eV in 7 of 12, and the other direction's by 0.13 eV on average (6% of the mean value), and by over 0.1 eV in 3 of 11. One ordered boundary or interface at 0 K isn't a real one, which is more disordered and has many routes.", "lab_check": "This sort missed its lab check, of activation energies in metals. Differences between guests in one metal were off by 0.41 eV, or 148% of their measured size. Differences between metals' self-diffusion were off by 0.50 eV, or 54% of their measured size. Most guests' measurements are of the triple product, which includes segregation, and were compared with the route's top over the guest in the perfect crystal. The median of three of our higher-energy boundaries stood for a polycrystal. Each was taken in its easiest direction, though a real polycrystal needs the harder ones too.", "clean_boundary": {"method": "r²SCAN", "crystal": "fcc", "sigma": 3, "disorientation_deg": 60.0, "energy_J_m2": 0.133, "excess_volume_A": 0.0, "work_of_separation_J_m2": 4.39, "roomiest_hole_radius_A": 1.9, "roomiest_hole_radius_in_the_bulk_A": 1.9, "repeat_in_coincidence_cells": 1, "found_by": "A search of 3,485 trials on interatomic potentials, ranked by the learned PET-MAD, varied the grains' slide, the boundary's number of atoms and its repeat, at the crystal's composition. r²SCAN relaxed the lowest candidates, and this is the lowest of those that ended soundly, or the simplest that ties with it."}, "in_the_perfect_crystal": [{"defect": "the Rh vacancy", "searched": {"PET-MAD": {"starts": 5, "forms": 1, "paths": 1}, "r²SCAN": {"forms": 1, "paths": 1}}, "forms": [{"form": "A", "emptiest_Rh_site_before_it_was_emptied": {"neighbours_A": {"Rh": [2.69, 2.69, 2.69, 2.69, 2.69, 2.69, 2.69, 2.69, 2.69, 2.69, 2.69, 2.69]}, "next_atom_beyond_those_A": 3.8, "Voronoi_volume_A3": 13.7}, "nearest_atom_to_that_site_now_A": 2.64, "over_the_lowest_form_eV": {"r²SCAN": 0.0}}], "formation_energy_eV": {"r²SCAN": 1.81, "PBEsol": 2.05, "RPBE": 1.69}, "main_hops": [{"hop": 1, "between_forms": ["A", "A"], "atoms_that_move_A": [["Rh", 2.6]], "Rh_at_the_top": {"neighbours_A": {"Rh": [2.46, 2.46, 2.46, 2.46, 2.9, 2.9, 2.9, 2.9]}, "next_atom_beyond_those_A": 3.53, "Voronoi_volume_A3": 17.2, "Bader_charge_e": 0.08}, "top_over_its_two_ends_eV": {"r²SCAN": [1.89, 1.89]}, "top_over_the_lowest_form_eV": {"r²SCAN": 1.89}}], "lowest_route_in_any_direction": {"hops_in_a_repeat": 1, "repeat_A": 2.69, "highest_hop": 1, "migration_barrier_eV": {"r²SCAN": 1.89, "PBEsol": 2.03, "RPBE": 1.74}}}, {"defect": "the Rh interstitial", "searched": {"PET-MAD": {"starts": 40, "forms": 3, "paths": 820}, "r²SCAN": {"forms": 3, "paths": 1, "further_tops_looked_at": 4}}, "forms": [{"form": "A", "Rh_atom_farthest_off_a_site": {"neighbours_A": {"Rh": [2.32, 2.32, 2.32, 2.32, 2.32, 2.32]}, "next_atom_beyond_those_A": 3.26, "Voronoi_volume_A3": 12.1, "from_the_nearest_Rh_site_A": 1.9, "Bader_charge_e": -0.0}, "host_atoms_well_off_their_sites": 1, "over_the_lowest_form_eV": {"r²SCAN": 0.0}}, {"form": "B", "Rh_atom_farthest_off_a_site": {"neighbours_A": {"Rh": [2.17, 2.36, 2.36, 2.37, 2.37, 2.73, 2.86, 2.87, 2.88, 2.88]}, "next_atom_beyond_those_A": 3.76, "Voronoi_volume_A3": 12.3, "from_the_nearest_Rh_site_A": 1.09, "Bader_charge_e": -0.01}, "host_atoms_well_off_their_sites": 2, "over_the_lowest_form_eV": {"r²SCAN": 0.24}}], "formation_energy_eV": {"r²SCAN": 6.5, "PBEsol": 7.09, "RPBE": 6.0}, "main_hops": [{"hop": 1, "between_forms": ["B", "A"], "atoms_that_move_A": [["Rh", 0.82]], "Rh_at_the_top": {"neighbours_A": {"Rh": [2.18, 2.33, 2.34, 2.34, 2.35, 2.58]}, "next_atom_beyond_those_A": 2.95, "Voronoi_volume_A3": 12.1, "Bader_charge_e": -0.0}, "top_over_its_two_ends_eV": {"r²SCAN": [0.02, 0.26]}, "top_over_the_lowest_form_eV": {"r²SCAN": 0.26}}], "lowest_route_in_any_direction": {"hops_in_a_repeat": 2, "repeat_A": 3.8, "highest_hop": 1, "migration_barrier_eV": {"r²SCAN": 0.26, "PBEsol": 0.18, "RPBE": 0.2}}}], "at_the_boundary": [{"defect": "the Rh vacancy", "searched": {"PET-MAD": {"starts": 15, "forms": 3, "paths": 5}, "r²SCAN": {"forms": 3, "paths": 1, "further_tops_looked_at": 1}}, "forms": [{"form": "A", "emptiest_Rh_site_before_it_was_emptied": {"height_A": 0.0, "neighbours_A": {"Rh": [2.69, 2.69, 2.69, 2.69, 2.69, 2.69, 2.69, 2.69, 2.69, 2.69, 2.69, 2.69]}, "next_atom_beyond_those_A": 3.8, "Voronoi_volume_A3": 13.8}, "nearest_atom_to_that_site_now_A": 2.64, "over_the_lowest_form_eV": {"r²SCAN": 0.0}}, {"form": "B", "emptiest_Rh_site_before_it_was_emptied": {"height_A": 2.2, "neighbours_A": {"Rh": [2.68, 2.68, 2.68, 2.69, 2.69, 2.69, 2.69, 2.69, 2.69, 2.69, 2.69, 2.69]}, "next_atom_beyond_those_A": 3.8, "Voronoi_volume_A3": 13.7}, "nearest_atom_to_that_site_now_A": 2.63, "over_the_lowest_form_eV": {"r²SCAN": 0.03}}, {"form": "C", "emptiest_Rh_site_before_it_was_emptied": {"height_A": 4.39, "neighbours_A": {"Rh": [2.68, 2.68, 2.68, 2.69, 2.69, 2.69, 2.69, 2.69, 2.69, 2.69, 2.69, 2.69]}, "next_atom_beyond_those_A": 3.8, "Voronoi_volume_A3": 13.7}, "nearest_atom_to_that_site_now_A": 2.63, "over_the_lowest_form_eV": {"r²SCAN": 0.14}}], "formation_energy_eV": {"r²SCAN": 1.62, "PBEsol": 1.86, "RPBE": 1.53}, "main_hops": [{"hop": 1, "between_forms": ["A", "A"], "atoms_that_move_A": [["Rh", 2.61]], "Rh_at_the_top": {"height_A": 0.0, "neighbours_A": {"Rh": [2.38, 2.48, 2.48, 2.51, 2.85, 2.85, 2.85, 2.85]}, "next_atom_beyond_those_A": 3.43, "Voronoi_volume_A3": 17.0, "Bader_charge_e": 0.08}, "top_over_its_two_ends_eV": {"r²SCAN": [1.65, 1.65]}, "top_over_the_lowest_form_eV": {"r²SCAN": 1.65}}], "lowest_route_along_[1-10]": {"hops_in_a_repeat": 1, "repeat_A": {"[1-10]": 2.69, "[11-2]": 0.0}, "highest_hop": 1, "migration_barrier_eV": {"r²SCAN": 1.65, "PBEsol": 1.76, "RPBE": 1.51}}, "lowest_route_along_[11-2]": {"hops_in_a_repeat": 1, "repeat_A": {"[1-10]": 1.34, "[11-2]": 2.33}, "highest_hop": 1, "migration_barrier_eV": {"r²SCAN": 1.65, "PBEsol": 1.76, "RPBE": 1.51}}}, {"defect": "the Rh interstitial", "searched": {"PET-MAD": {"starts": 37, "forms": 2, "paths": 112}, "r²SCAN": {"forms": 2, "paths": 3, "further_tops_looked_at": 2}}, "forms": [{"form": "A", "Rh_atom_farthest_off_a_site": {"height_A": 3.24, "neighbours_A": {"Rh": [2.32, 2.32, 2.32, 2.32, 2.33, 2.33]}, "next_atom_beyond_those_A": 3.22, "Voronoi_volume_A3": 12.2, "from_the_nearest_Rh_site_A": 1.86, "Bader_charge_e": -0.01}, "host_atoms_well_off_their_sites": 1, "over_the_lowest_form_eV": {"r²SCAN": 0.0}}, {"form": "B", "Rh_atom_farthest_off_a_site": {"height_A": 1.39, "neighbours_A": {"Rh": [2.19, 2.33, 2.33, 2.39, 2.4]}, "next_atom_beyond_those_A": 2.69, "Voronoi_volume_A3": 12.3, "from_the_nearest_Rh_site_A": 1.16, "Bader_charge_e": -0.01}, "host_atoms_well_off_their_sites": 2, "over_the_lowest_form_eV": {"r²SCAN": 0.16}}], "formation_energy_eV": {"r²SCAN": 6.41, "PBEsol": 6.99, "RPBE": 5.9}, "main_hops": [{"hop": 1, "between_forms": ["B", "B"], "atoms_that_move_A": [["Rh", 1.3], ["Rh", 0.92], ["Rh", 0.91]], "Rh_at_the_top": {"height_A": 2.85, "neighbours_A": {"Rh": [2.19, 2.36, 2.36, 2.39, 2.39]}, "next_atom_beyond_those_A": 2.75, "Voronoi_volume_A3": 12.3, "Bader_charge_e": -0.01}, "top": "Its higher end, as no barrier was found between the two.", "top_over_its_two_ends_eV": {"r²SCAN": [0.0, 0.0]}, "top_over_the_lowest_form_eV": {"r²SCAN": 0.16}}, {"hop": 2, "between_forms": ["B", "B"], "atoms_that_move_A": [["Rh", 1.25], ["Rh", 0.82], ["Rh", 0.82]], "Rh_at_the_top": {"height_A": 1.54, "neighbours_A": {"Rh": [2.21, 2.21, 2.32, 2.34, 2.5, 2.5, 2.81, 2.87]}, "next_atom_beyond_those_A": 3.24, "Voronoi_volume_A3": 12.1, "Bader_charge_e": 0.01}, "top_over_its_two_ends_eV": {"r²SCAN": [0.21, 0.21]}, "top_over_the_lowest_form_eV": {"r²SCAN": 0.37}}], "lowest_route_along_[1-10]": {"hops_in_a_repeat": 2, "repeat_A": {"[1-10]": 2.69, "[11-2]": 4.66}, "highest_hop": 2, "migration_barrier_eV": {"r²SCAN": 0.37, "PBEsol": 0.34, "RPBE": 0.33}}, "lowest_route_along_[11-2]": {"hops_in_a_repeat": 2, "repeat_A": {"[1-10]": 2.69, "[11-2]": 4.66}, "highest_hop": 2, "migration_barrier_eV": {"r²SCAN": 0.37, "PBEsol": 0.34, "RPBE": 0.33}}}], "result": {"in the perfect crystal": {"carried_in_r²SCAN_by": "the Rh vacancy", "activation_energy_eV": {"r²SCAN": 3.7, "PBEsol": 4.07, "RPBE": 3.44}}, "along [1-10]": {"carried_in_r²SCAN_by": "the Rh vacancy", "activation_energy_eV": {"r²SCAN": 3.27, "PBEsol": 3.62, "RPBE": 3.04}}, "along [11-2]": {"carried_in_r²SCAN_by": "the Rh vacancy", "activation_energy_eV": {"r²SCAN": 3.27, "PBEsol": 3.62, "RPBE": 3.04}}, "easiest_direction_less_the_perfect_crystal_eV": {"r²SCAN": -0.43, "PBEsol": -0.45, "RPBE": -0.4}, "agreement": "The methods agree on the sign. In r²SCAN, PBEsol and RPBE the activation energy is lower along the boundary. They span 0.05 eV, or 11% of the largest.", "log10_rates": {"about": "The common logarithm of (kT/h) exp(−E/kT), per second, with that activation energy as E. The prefactor is assumed, and entropies and correlation are left out, so it may be off by a few powers of ten.", "at_100_C": {"easiest direction": {"r²SCAN": -31.3, "PBEsol": -36.0, "RPBE": -28.2, "spread": 7.8}, "perfect crystal": {"r²SCAN": -37.1, "PBEsol": -42.1, "RPBE": -33.6, "spread": 8.5}}, "at_400_C": {"easiest direction": {"r²SCAN": -11.3, "PBEsol": -14.0, "RPBE": -9.6, "spread": 4.4}, "perfect crystal": {"r²SCAN": -14.6, "PBEsol": -17.3, "RPBE": -12.6, "spread": 4.7}}}}, "structures": {"of": "the Rh vacancy, at the boundary, relaxed in r²SCAN", "cell_A": [[8.0623, 4.6548, 0.0], [-8.0623, 4.6548, 0.0], [0.0, 0.0, 26.3366]], "boundary_at_z_A": 13.17, "symbols": "Rh Rh Rh Rh Rh Rh Rh Rh Rh Rh Rh Rh Rh Rh Rh Rh Rh Rh Rh Rh Rh Rh Rh Rh Rh Rh Rh Rh Rh Rh Rh Rh Rh Rh Rh Rh Rh Rh Rh Rh Rh Rh Rh Rh Rh Rh Rh Rh Rh Rh Rh Rh Rh Rh Rh Rh Rh Rh Rh Rh Rh Rh Rh Rh Rh Rh Rh Rh Rh Rh Rh Rh Rh Rh Rh Rh Rh Rh Rh Rh Rh Rh Rh Rh Rh Rh Rh Rh Rh Rh Rh Rh Rh Rh Rh Rh Rh Rh Rh Rh Rh Rh Rh Rh Rh Rh Rh Rh Rh Rh Rh Rh Rh Rh Rh Rh Rh Rh Rh Rh Rh Rh Rh Rh Rh Rh Rh Rh Rh Rh Rh Rh Rh Rh Rh Rh Rh Rh Rh Rh Rh Rh Rh", "lowest_form_A": [[-3.36, 5.82, 0.0], [-2.02, 3.49, 0.0], [-0.67, 5.82, 0.0], [0.67, 8.15, 0.0], [0.67, 3.49, 0.0], [2.02, 5.82, 0.0], [3.36, 8.15, 0.0], [2.02, 1.16, 0.0], [3.36, 3.49, 0.0], [4.7, 5.82, 0.0], [6.05, 3.49, 0.0], [7.39, 5.82, 0.0], [-4.7, 5.04, 2.2], [-2.02, 6.59, 4.39], [-3.36, 5.82, 6.6], [-4.7, 5.04, 8.79], [-2.04, 6.58, 11.01], [-2.04, 6.58, 15.33], [-4.7, 5.04, 17.54], [-3.36, 5.82, 19.74], [-2.02, 6.59, 21.94], [-4.7, 5.04, 24.14], [-3.36, 2.71, 2.2], [-0.67, 4.26, 4.39], [-2.02, 3.49, 6.59], [-3.36, 2.72, 8.79], [-0.69, 4.27, 10.98], [-2.04, 3.52, 13.17], [-0.69, 4.27, 15.35], [-3.36, 2.71, 17.54], [-2.02, 3.49, 19.75], [-0.67, 4.26, 21.94], [-3.36, 2.71, 24.13], [-2.02, 5.04, 2.2], [0.67, 6.59, 4.4], [-0.68, 5.82, 6.59], [-2.02, 5.04, 8.79], [0.66, 6.59, 10.98], [-0.72, 5.81, 13.17], [0.66, 6.6, 15.36], [-2.02, 5.04, 17.54], [-0.68, 5.82, 19.74], [0.67, 6.59, 21.94], [-2.02, 5.04, 24.13], [-0.67, 7.37, 2.2], [2.01, 8.92, 4.39], [0.66, 8.14, 6.6], [-0.68, 7.37, 8.79], [2.02, 8.93, 10.98], [0.67, 8.14, 13.17], [2.02, 8.93, 15.35], [-0.68, 7.37, 17.54], [0.66, 8.14, 19.73], [2.01, 8.92, 21.94], [-0.67, 7.37, 24.13], [-0.67, 2.71, 2.2], [2.01, 4.26, 4.4], [0.67, 3.49, 6.6], [-0.68, 2.71, 8.79], [2.01, 4.26, 10.98], [0.66, 3.49, 13.17], [2.01, 4.26, 15.36], [-0.68, 2.71, 17.54], [0.67, 3.49, 19.73], [2.01, 4.26, 21.94], [-0.67, 2.71, 24.13], [0.67, 5.04, 2.2], [3.36, 6.59, 4.39], [2.01, 5.82, 6.59], [0.67, 5.04, 8.79], [3.36, 6.59, 10.98], [2.01, 5.81, 13.17], [3.36, 6.59, 15.36], [0.66, 5.04, 17.54], [2.01, 5.82, 19.74], [3.36, 6.59, 21.94], [0.67, 5.04, 24.13], [2.01, 7.37, 2.2], [4.7, 8.92, 4.39], [3.36, 8.14, 6.59], [2.02, 7.37, 8.79], [4.7, 8.94, 11.01], [3.37, 8.18, 13.17], [4.7, 8.94, 15.33], [2.01, 7.37, 17.54], [3.36, 8.14, 19.74], [4.7, 8.92, 21.94], [2.01, 7.37, 24.13], [0.67, 0.39, 2.2], [3.36, 1.94, 4.39], [2.01, 1.16, 6.59], [0.67, 0.39, 8.79], [3.38, 1.92, 11.01], [2.05, 1.16, 13.17], [3.38, 1.92, 15.33], [0.67, 0.39, 17.54], [2.01, 1.16, 19.74], [3.36, 1.94, 21.94], [0.67, 0.39, 24.13], [2.01, 2.71, 2.2], [4.7, 4.27, 4.4], [3.36, 3.49, 6.59], [2.01, 2.71, 8.79], [4.7, 4.25, 10.98], [3.37, 3.46, 13.17], [4.7, 4.25, 15.35], [2.01, 2.71, 17.54], [3.36, 3.49, 19.75], [4.7, 4.27, 21.94], [2.01, 2.71, 24.13], [3.36, 5.04, 2.2], [6.04, 6.59, 4.4], [4.7, 5.82, 6.6], [3.35, 5.04, 8.79], [6.04, 6.59, 10.98], [4.7, 5.81, 13.17], [6.04, 6.59, 15.36], [3.35, 5.04, 17.54], [4.7, 5.82, 19.73], [6.04, 6.59, 21.94], [3.36, 5.04, 24.13], [4.7, 2.71, 2.2], [7.39, 4.26, 4.4], [6.04, 3.49, 6.59], [4.7, 2.71, 8.79], [7.39, 4.26, 10.98], [6.02, 3.46, 13.17], [7.39, 4.26, 15.36], [4.7, 2.71, 17.54], [6.04, 3.49, 19.74], [7.39, 4.26, 21.94], [4.7, 2.71, 24.13], [6.04, 5.04, 2.2], [8.73, 6.59, 4.39], [7.39, 5.82, 6.59], [6.04, 5.04, 8.79], [8.73, 6.6, 10.98], [7.38, 5.82, 13.17], [8.73, 6.6, 15.36], [6.04, 5.04, 17.54], [7.39, 5.82, 19.74], [8.73, 6.59, 21.94], [6.04, 5.04, 24.13]], "top_of_the_easiest_route_A": [[-3.36, 5.82, 0.0], [-2.02, 3.49, 0.0], [-0.67, 5.82, 0.0], [0.67, 8.15, 0.0], [0.67, 3.49, 0.0], [2.02, 5.82, 0.0], [3.36, 8.15, 0.0], [2.02, 1.16, 0.0], [3.36, 3.49, 0.0], [4.7, 5.82, 0.0], [6.05, 3.49, 0.0], [7.39, 5.82, 0.0], [-4.7, 5.04, 2.2], [-2.02, 6.59, 4.39], [-3.36, 5.82, 6.59], [-4.71, 5.05, 8.78], [-2.04, 6.56, 11.04], [-2.04, 6.56, 15.3], [-4.71, 5.05, 17.57], [-3.36, 5.82, 19.75], [-2.02, 6.59, 21.94], [-4.7, 5.04, 24.14], [-3.36, 2.71, 2.2], [-0.67, 4.26, 4.39], [-2.02, 3.49, 6.59], [-3.36, 2.7, 8.78], [-0.71, 4.26, 11.04], [-2.54, 4.74, 13.17], [-0.71, 4.26, 15.3], [-3.36, 2.7, 17.57], [-2.02, 3.49, 19.75], [-0.67, 4.27, 21.94], [-3.36, 2.71, 24.14], [-2.02, 5.04, 2.2], [0.67, 6.59, 4.39], [-0.68, 5.82, 6.59], [-2.02, 5.04, 8.78], [0.7, 6.61, 10.96], [-0.47, 5.93, 13.17], [0.7, 6.61, 15.38], [-2.02, 5.04, 17.55], [-0.68, 5.82, 19.75], [0.67, 6.59, 21.94], [-2.02, 5.04, 24.14], [-0.67, 7.37, 2.2], [2.01, 8.92, 4.39], [0.67, 8.14, 6.6], [-0.68, 7.36, 8.8], [2.01, 8.94, 10.97], [0.7, 8.19, 13.17], [2.01, 8.94, 15.37], [-0.68, 7.36, 17.54], [0.66, 8.14, 19.74], [2.01, 8.92, 21.94], [-0.67, 7.37, 24.13], [-0.67, 2.72, 2.2], [2.01, 4.26, 4.4], [0.68, 3.49, 6.6], [-0.68, 2.72, 8.8], [2.0, 4.26, 10.99], [0.65, 3.48, 13.17], [2.0, 4.26, 15.35], [-0.68, 2.72, 17.53], [0.67, 3.49, 19.74], [2.01, 4.27, 21.94], [-0.68, 2.71, 24.13], [0.67, 5.04, 2.2], [3.36, 6.59, 4.39], [2.01, 5.81, 6.6], [0.66, 5.04, 8.8], [3.38, 6.58, 10.97], [2.06, 5.82, 13.17], [3.38, 6.58, 15.37], [0.66, 5.04, 17.54], [2.01, 5.81, 19.74], [3.36, 6.59, 21.94], [0.67, 5.04, 24.13], [2.01, 7.37, 2.2], [4.7, 8.92, 4.39], [3.36, 8.14, 6.58], [2.02, 7.37, 8.78], [4.66, 8.89, 10.91], [3.35, 8.14, 13.17], [4.65, 8.89, 15.43], [2.02, 7.37, 17.56], [3.36, 8.14, 19.76], [4.7, 8.92, 21.95], [2.01, 7.37, 24.13], [0.67, 0.39, 2.2], [3.36, 1.94, 4.39], [2.01, 1.16, 6.59], [0.66, 0.39, 8.79], [3.36, 1.93, 11.0], [2.06, 1.18, 13.17], [3.36, 1.93, 15.34], [0.66, 0.39, 17.55], [2.01, 1.16, 19.75], [3.36, 1.94, 21.94], [0.67, 0.39, 24.13], [2.01, 2.72, 2.2], [4.7, 4.26, 4.39], [3.36, 3.49, 6.59], [2.01, 2.71, 8.79], [4.7, 4.25, 10.99], [3.38, 3.48, 13.17], [4.7, 4.25, 15.35], [2.01, 2.71, 17.55], [3.36, 3.49, 19.74], [4.7, 4.26, 21.94], [2.01, 2.72, 24.13], [3.36, 5.04, 2.2], [6.04, 6.59, 4.39], [4.7, 5.82, 6.59], [3.36, 5.03, 8.79], [6.04, 6.6, 11.0], [4.74, 5.84, 13.17], [6.04, 6.6, 15.34], [3.36, 5.03, 17.55], [4.7, 5.82, 19.75], [6.04, 6.59, 21.94], [3.36, 5.04, 24.13], [4.7, 2.71, 2.2], [7.39, 4.26, 4.4], [6.04, 3.5, 6.6], [4.7, 2.71, 8.8], [7.38, 4.26, 10.99], [6.02, 3.48, 13.17], [7.38, 4.26, 15.35], [4.7, 2.71, 17.54], [6.04, 3.49, 19.74], [7.39, 4.26, 21.94], [4.7, 2.71, 24.13], [6.05, 5.04, 2.2], [8.73, 6.59, 4.39], [7.39, 5.82, 6.59], [6.04, 5.04, 8.79], [8.72, 6.6, 10.99], [7.39, 5.85, 13.17], [8.72, 6.6, 15.35], [6.04, 5.04, 17.55], [7.39, 5.82, 19.74], [8.73, 6.59, 21.94], [6.04, 5.04, 24.13]]}, "run_times": ["search for forms and paths on the learned potential PET-MAD, 2 runs (143 to 145 atoms): 217 to 1,071 s each on 16 vCPUs (AMD EPYC).", "r²SCAN relaxations of forms, paths and saddles in the DFT code, 10 runs (143 to 145 atoms): 212 to 1,190 s each on 16 vCPUs (AMD EPYC, Intel Xeon).", "search for forms and paths on the learned potential PET-MAD, 12 runs (107 to 145 atoms): 2 to 1,868 s each on 8 vCPUs (AMD EPYC, Intel Xeon).", "r²SCAN single point, with a search for lower electronic states, in the DFT code, 12 runs (107 to 145 atoms): 33 to 76 s each on one H200.", "PBEsol stresses of the perfect crystal, for its lattice, in the DFT code (1 atoms): 6 s on 16 vCPUs (AMD EPYC).", "PBEsol single point, with a search for lower electronic states, in the DFT code, 6 runs (143 to 145 atoms): 25 to 33 s each on one H200.", "RPBE stresses of the perfect crystal, for its lattice, in the DFT code (1 atoms): 5 s on 16 vCPUs (AMD EPYC).", "RPBE single point, with a search for lower electronic states, in the DFT code, 6 runs (143 to 145 atoms): 29 to 34 s each on one H200.", "r²SCAN relaxations of forms, paths and saddles in the DFT code, 6 runs (107 to 109 atoms): 347 to 619 s each on 8 vCPUs (AMD EPYC).", "PBEsol single point, with a search for lower electronic states, in the DFT code, 5 runs (107 to 109 atoms): 139 to 403 s each on 8 vCPUs (AMD EPYC).", "RPBE single point, with a search for lower electronic states, in the DFT code, 5 runs (107 to 109 atoms): 245 to 458 s each on 8 vCPUs (AMD EPYC).", "r²SCAN single point, with a search for lower electronic states, in the DFT code, 2 runs (109 atoms): 35 to 36 s each on one H100."]}